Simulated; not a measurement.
{"property": "local vibrational modes of a defect", "host": "wurtzite GaN", "formula": "GaN", "defect": "B on a site of Ga paired with Mn on a site of Ga", "symbol": "B_Ga–Mn_Ga", "charge": "-1", "space_group_of_the_host": "P6_3mc", "series": ["Local modes of B on a site of Ga paired with another defect, in wurtzite GaN", "Local modes of B_Ga–Mn_Ga in wurtzite GaN, by charge", "Local modes of B_Ga–Mn_Ga(-1) across hosts"], "method": "Every value is calculated by DFT, and not measured, in the plane-wave PAW program VASP 6.6.1, and is in the meta-GGA r²SCAN unless it's under another method's name. The cell has 72 sites, on the lattice of r²SCAN in our DFT code, with one mean-value k-point, a cutoff of 500 eV and the PAW files B_GW, Ga_d_GW, Mn_pv and N_GW_new. Its charge has a uniform background, and its forces no correction for that. Each run began with a rough one in PBEsol, from neutral atoms, whose mismatch in charge can set off a BRMIX warning there. The form and spin that it starts from were the lowest at this charge in HSE06, in a search of many sites, shapes and spins in our DFT code, on an earlier build, in which this charge is stable for some Fermi levels. That leaves out states whose carrier spreads into the host's bands. Such a search misses a lower form in about 4% of cases. r²SCAN relaxed that start, and moved the light atom (B#1) by ±0.02 Å along three axes. The other force constants began as the perfect supercell's in r²SCAN, with guessed springs for new bonds. Those that a local mode needs were then calculated, by further moves along it, until at least 95% of it lay along calculated moves. That analysis is by our own code. To compare methods, the screened hybrid HSE06 and the GGAs PBEsol and RPBE were each set to relax the defect in that cell, and to move it there along the highest of those modes, up to three (only the highest of a degenerate set), allowing for a small change in their shape. All keep that one lattice. Each method's own would change its values. There is no dispersion term, spin–orbit coupling, temperature or zero-point expansion of the lattice.", "lab_check": "For modes of heavier atoms, r²SCAN passed a check against 45 measured lines in semiconductors, with none in an oxide. It found no mode for one. Its harmonic values of the rest were 2.0% off on average and 9% at worst, and its changes between defects in one host were 8% off, with the right sign in 269 of the 270 that were over 3%. HSE06 was about 2% off, and PBEsol and RPBE 3 to 4% too low. Over both H and heavier atoms, 45 isotope shifts were 4.6% off. Most of the measured lines were read in abstracts, reviews and tables, and no mode in a gap of the host's bands was among them.", "known_error": "In 95 defects in oxides, nitrides and other crystals with wide gaps, a cell of about twice this size changed local modes by 0.5% on average and 2.6% at most, but for one that relaxed otherwise. A 2×2×2 k-mesh changed those of about 120 defects by 0.2% on average and 3% at most. Harder PAW files at 950 eV changed 115 defects' modes by 0.5% on average and 7% at most. Moving every atom changed three defects' by at most 0.2%. A mode near a band's edge can count as local in one cell and not in another, and one can be missed if it's weakly localised, above all in a gap, or if it lies mostly on a displaced neighbour. Under 1,000 cm⁻¹ HSE06's values, which come from its forces, are now and then rough. ", "definitions": "A local mode here lies outside the perfect crystal's phonon bands (over 1% above their top, or in a gap and 2.5% clear of them), and has at least 30% of its kinetic energy on the light atoms and their neighbours. The defect's other atoms may have modes of their own, which are given apart, and only where they were calculated and lie over 2% above the bands. The point group is that of the atoms within about 3 Å of the defect, to 0.05 Å. Modes that it makes degenerate are given as one, at their mean, since the cell's shape and its k-points can split them, and can lower the point group too. Wavenumbers are harmonic unless they're called anharmonic, and are for each element's commonest isotope. Whether a mode shows in infrared absorption or Raman scattering isn't calculated. A light atom's force constants and own wavenumbers are with every other atom held, along its three principal axes, and aren't lines of a spectrum. Its quartiles are those of the wavenumbers among which its kinetic energy along that axis is shared once all atoms move. Inside the host's bands these are rough, since they rest mostly on the perfect crystal's force constants, and are no sharp lines. A small v is a vacancy.", "notes": ["PBEsol has no value for a mode that may mix strongly with others in that method, or that it found unstable.", "RPBE has no value for a mode that may mix strongly with others in that method, or that it found unstable."], "structure_in_r²SCAN": {"shape": "One B lies on a 4-fold site of Ga, with 4 N at 1.58 to 1.71 Å. One Mn lies on a 4-fold site of Ga, with 4 N at 2.06 to 2.11 Å. Those two atoms are 3.13 Å apart.", "point_group": "C1", "atoms_Å": {"B#1": "0.000 0.000 0.000", "N#2": "-0.056 1.484 -0.552", "N#3": "-1.339 -0.832 -0.527", "N#4": "1.390 -0.791 -0.533", "N#5": "0.029 -0.002 1.705", "Mn#6": "1.572 2.711 0.004", "N#7": "0.040 -0.011 -3.255", "N#8": "1.632 4.690 -0.637"}, "largest_force_left_eV/Å": 0.009}, "electrons_in_r²SCAN": {"net_spin_μB": 5, "moments_in_the_atoms'_spheres_μB": {"Mn#6": 4.3}, "least_gap_within_one_spin_at_the_k_point_eV": 2.15, "energies_of_other_net_spins_above_it_unrelaxed_eV": {"3 μB": 1.73, "7 μB": 3.52}}, "top_of_the_host's_phonon_bands_in_r²SCAN": "742 cm⁻¹, from the force constants of a perfect cell of 156 sites. Those lack the long-range field of the longest longitudinal optical waves, which may lie higher, or in a gap. Without that field a gap among the optical bands can also close, and a mode in it then isn't listed.", "local_modes": [{"r²SCAN_wavenumber_cm⁻¹": 812, "degeneracy": 1, "lies": "9% above the host's phonon bands", "motion": "It mainly stretches N#2–B#1.", "shares_of_its_kinetic_energy": {"B#1": 0.52, "N#2": 0.19, "N#5": 0.06, "N#3": 0.05, "N#4": 0.05}, "moves_for_a_longest_of_1": {"B#1": "-0.01 -0.95 0.32", "N#2": "-0.04 0.50 -0.20", "N#3": "-0.16 0.17 -0.16", "N#4": "0.17 0.15 -0.16", "N#5": "0.01 0.27 0.13", "N#7": "0.00 0.10 0.00", "N#8": "-0.06 -0.06 -0.01"}, "changes_of_bonds_with_those_moves": {"B#1–N#2": 1.54, "B#1–N#3": -0.28, "B#1–N#4": -0.22, "B#1–N#5": -0.19}, "direction_of_B#1's_move": "72° from the c axis", "isotopes_in_r²SCAN": [{"change": "¹⁰B in place of ¹¹B at B#1", "wavenumber_cm⁻¹": 834, "shift_cm⁻¹": 21.6}, {"change": "¹⁵N in place of ¹⁴N at N#2", "wavenumber_cm⁻¹": 807, "shift_cm⁻¹": -4.7}], "by_method_cm⁻¹": {"r²SCAN": 812, "HSE06": 830, "PBEsol": 801, "RPBE": 815}, "methods'_range_as_%_of_their_mean": 3.5}, {"r²SCAN_wavenumber_cm⁻¹": 761, "degeneracy": 1, "lies": "2% above the host's phonon bands, but so near them that the longest longitudinal optical waves, which the cell lacks, may reach it", "shares_of_its_kinetic_energy": {"B#1": 0.28, "N#2": 0.18, "N#3": 0.13, "N#7": 0.08, "N#4": 0.05, "N#5": 0.05}, "moves_for_a_longest_of_1": {"B#1": "-0.56 0.26 0.79", "N#2": "0.36 -0.27 -0.55", "N#3": "0.32 -0.11 -0.50", "N#4": "-0.15 0.16 -0.32", "N#5": "0.34 -0.15 0.09", "N#7": "0.10 -0.04 0.47"}, "changes_of_bonds_with_those_moves": {"B#1–N#3": -0.12, "B#1–N#4": 0.73, "B#1–N#5": -0.68}, "direction_of_B#1's_move": "38° from the c axis", "isotopes_in_r²SCAN": [{"change": "¹⁰B in place of ¹¹B at B#1", "wavenumber_cm⁻¹": 772, "shift_cm⁻¹": 11.4}], "by_method_cm⁻¹": {"r²SCAN": 761, "HSE06": 772, "PBEsol": 740, "RPBE": 750}, "methods'_range_as_%_of_their_mean": 4.2}, {"r²SCAN_wavenumber_cm⁻¹": 513, "degeneracy": 1, "lies": "in the gap between the host's phonon bands, from 342 to 538 cm⁻¹", "motion": "It's mostly a motion of other atoms, with under a tenth of its kinetic energy on B#1.", "shares_of_its_kinetic_energy": {"N#2": 0.24, "N#8": 0.17, "N#3": 0.15, "N#4": 0.12, "N#5": 0.08, "Mn#6": 0.03}, "moves_for_a_longest_of_1": {"B#1": "0.06 -0.16 0.17", "N#2": "0.84 0.21 0.50", "N#3": "-0.66 0.23 -0.38", "N#4": "-0.62 -0.36 -0.05", "N#5": "-0.16 -0.41 -0.38", "Mn#6": "-0.04 -0.16 -0.02", "N#7": "0.00 0.05 0.01", "N#8": "-0.02 0.81 -0.30"}, "changes_of_bonds_with_those_moves": {"B#1–N#2": 0.2, "B#1–N#3": 0.56, "B#1–N#4": -0.4, "B#1–N#5": -0.55}, "by_method_cm⁻¹": {"r²SCAN": 513, "HSE06": 512}, "methods'_range_as_%_of_their_mean": 0.2}, {"r²SCAN_wavenumber_cm⁻¹": 504, "degeneracy": 1, "lies": "in the gap between the host's phonon bands, from 342 to 538 cm⁻¹", "motion": "It mainly stretches N#5–B#1.", "shares_of_its_kinetic_energy": {"N#5": 0.34, "B#1": 0.26, "N#4": 0.17}, "moves_for_a_longest_of_1": {"B#1": "0.30 -0.24 -0.90", "N#2": "0.12 -0.03 -0.15", "N#3": "0.20 0.07 -0.06", "N#4": "-0.65 0.25 0.07", "N#5": "0.14 0.02 0.99", "N#8": "-0.03 0.17 -0.06"}, "changes_of_bonds_with_those_moves": {"B#1–N#3": -0.35, "B#1–N#4": -1.32, "B#1–N#5": 1.89}, "direction_of_B#1's_move": "23° from the c axis", "isotopes_in_r²SCAN": [{"change": "¹⁰B in place of ¹¹B at B#1", "no_value": "It then mixes with other modes, or no longer counts as local."}, {"change": "¹⁵N in place of ¹⁴N at N#5", "wavenumber_cm⁻¹": 498, "shift_cm⁻¹": -6.2}]}, {"r²SCAN_wavenumber_cm⁻¹": 466, "degeneracy": 1, "lies": "in the gap between the host's phonon bands, from 342 to 538 cm⁻¹", "shares_of_its_kinetic_energy": {"B#1": 0.21, "N#2": 0.21, "N#4": 0.14, "N#5": 0.12, "N#3": 0.11}, "moves_for_a_longest_of_1": {"B#1": "0.34 -0.90 0.29", "N#2": "0.23 -0.78 0.33", "N#3": "0.24 -0.57 0.18", "N#4": "0.33 -0.62 0.16", "N#5": "0.21 -0.57 0.30", "Mn#6": "0.05 0.06 0.00", "N#7": "0.01 -0.04 0.03", "N#8": "0.00 -0.09 0.04"}, "direction_of_B#1's_move": "73° from the c axis", "isotopes_in_r²SCAN": [{"change": "¹⁰B in place of ¹¹B at B#1", "wavenumber_cm⁻¹": 471, "shift_cm⁻¹": 4.3}]}, {"r²SCAN_wavenumber_cm⁻¹": 460, "degeneracy": 1, "lies": "in the gap between the host's phonon bands, from 342 to 538 cm⁻¹", "shares_of_its_kinetic_energy": {"B#1": 0.25, "N#5": 0.15, "N#4": 0.15, "N#3": 0.12, "N#2": 0.12}, "moves_for_a_longest_of_1": {"B#1": "-0.54 0.12 0.83", "N#2": "-0.34 -0.01 0.50", "N#3": "-0.35 0.06 0.50", "N#4": "-0.41 0.09 0.53", "N#5": "-0.26 0.11 0.63", "N#7": "-0.02 0.01 0.10"}, "changes_of_bonds_with_those_moves": {"B#1–N#4": 0.22, "B#1–N#5": -0.2}, "direction_of_B#1's_move": "34° from the c axis", "isotopes_in_r²SCAN": [{"change": "¹⁰B in place of ¹¹B at B#1", "wavenumber_cm⁻¹": 465, "shift_cm⁻¹": 4.7}]}, {"r²SCAN_wavenumber_cm⁻¹": 440, "degeneracy": 1, "lies": "in the gap between the host's phonon bands, from 342 to 538 cm⁻¹", "shares_of_its_kinetic_energy": {"N#2": 0.28, "B#1": 0.21, "N#3": 0.14, "N#4": 0.1, "N#5": 0.06, "Mn#6": 0.04}, "moves_for_a_longest_of_1": {"B#1": "0.75 0.44 0.47", "N#2": "0.78 0.48 0.40", "N#3": "0.54 0.38 0.25", "N#4": "0.49 0.24 0.25", "N#5": "0.32 0.21 0.27", "Mn#6": "-0.14 -0.11 -0.05", "N#7": "0.01 0.02 0.05"}, "changes_of_bonds_with_those_moves": {"B#1–N#3": 0.26, "B#1–N#5": -0.2}, "direction_of_B#1's_move": "62° from the c axis", "isotopes_in_r²SCAN": [{"change": "¹⁰B in place of ¹¹B at B#1", "wavenumber_cm⁻¹": 444, "shift_cm⁻¹": 4.0}]}], "light_atoms_in_r²SCAN": [{"atom": "B#1", "neighbours_Å": {"N#2": 1.585, "N#3": 1.663, "N#4": 1.686, "N#5": 1.705}, "principal_axes": [{"axis": "-0.04 -0.96 0.28", "force_constant_eV/Å²": 19.5, "own_wavenumber_cm⁻¹": 694, "quartiles_cm⁻¹": [470, 810, 810]}, {"axis": "-1.00 0.04 0.01", "force_constant_eV/Å²": 14.6, "own_wavenumber_cm⁻¹": 600, "quartiles_cm⁻¹": [470, 550, 750]}, {"axis": "0.02 0.28 0.96", "force_constant_eV/Å²": 13.7, "own_wavenumber_cm⁻¹": 582, "quartiles_cm⁻¹": [460, 500, 750]}]}], "bonds_by_method_Å": {"B#1–N#2": {"r²SCAN": 1.585, "HSE06": 1.588, "PBEsol": 1.592, "RPBE": 1.587}}, "host_crystal": {"primitive_cell_Å": ["3.1839 0.0000 0.0000", "-1.5920 2.7574 0.0000", "0.0000 0.0000 5.1846"], "supercell_matrices": {"72 sites": [[-2, 1, 1], [2, -1, 1], [3, 3, 1]]}}, "run_times": ["r²SCAN relaxation, force constants and local modes, in VASP, in the small cell (72 atoms): 14,057 s on 16 vCPUs (AMD EPYC).", "HSE06 relaxation and displacements, in VASP, in the small cell (72 atoms): 12,072 s on 32 vCPUs (AMD EPYC).", "PBEsol relaxation and displacements, in VASP, in the small cell (72 atoms): 746 s on 16 vCPUs (Intel Xeon).", "RPBE relaxation and displacements, in VASP, in the small cell (72 atoms): 1,616 s on 16 vCPUs (AMD EPYC).", "r²SCAN single point at another spin, in VASP, in the small cell, 2 runs (72 atoms): 214 to 304 s each on 16 vCPUs (AMD EPYC)."]}